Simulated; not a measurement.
{"formula": "LaNi3Sn2", "space_group": "P-62m", "property": "Bader charges", "method": {"name": "r²SCAN, with Bader's analysis of the density", "program": "our DFT code", "known_error": "In our tests on over 100 crystals, our DFT code's and VASP's mean charges of an element differed by 0.01 e in the median, and by about 0.3 e at most, in perchlorates, where our DFT code's match a calculation with all the electrons."}, "notes": ["Sites are numbered by element in the order of the structure's list, and are given only where an element's atoms differ by 0.05 e or more.", "A Bader charge is not an oxidation state: in a salt it's usually smaller, and in an alloy it also counts how the atoms share the space.", "Our own script averages the atoms' charges, and gives any maximum of the density on a bond between two like atoms of a non-metal or metalloid to those atoms.", "Electrons between the atoms, as in an electride, count as an atom's unless the density has a maximum there.", "The values leave out spin–orbit coupling."], "values": {"mean_charges_e": {"La": 1.51, "Ni": -0.46, "Sn": -0.07}, "charges_of_unlike_sites_e": {"La1": 1.46, "La2": 1.54, "Ni1": -0.4, "Ni2": -0.49, "Sn1": -0.13, "Sn2": -0.01}, "mean_basin_volumes_Å3": {"La": 21.5, "Ni": 15.2, "Sn": 21.5}}, "structure": {"cell": {"a": 9.397, "c": 4.318}, "sites": [["La", "1a", 0, 0, 0], ["La", "2d", "1/3", "2/3", 0.5], ["Ni", "3g", 0.2836, 0, 0.5], ["Ni", "6j", 0.1588, 0.7812, 0], ["Sn", "3f", 0.4553, 0, 0], ["Sn", "3g", 0.7369, 0, 0.5]], "relaxed_in": "r²SCAN", "starting_structure": "a guess, made by putting other elements into another crystal's structure, and relaxing or resizing it with learned potentials"}, "ground_state": {"method": "r²SCAN", "program": "our DFT code", "energy_above_hull_meV_per_atom": 34, "magnetic_order": "none"}, "run_times": {"this_property": ["Our DFT code, r²SCAN single point with Bader charges (18 atoms, 324 k-points): 3.3 min on 4 vCPUs (Intel Xeon)."]}}